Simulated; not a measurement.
{"formula": "ReClF3", "space_group": "P-1", "property": "Bader charges", "method": {"name": "r²SCAN+rVV10, with Bader's analysis of the density", "program": "our DFT code", "known_error": "In our tests on over 100 crystals, our DFT code's and VASP's mean charges of an element differed by 0.01 e in the median, and by about 0.3 e at most, in perchlorates, where our DFT code's match a calculation with all the electrons."}, "notes": ["Sites are numbered by element in the order of the structure's list, and are given only where an element's atoms differ by 0.05 e or more.", "A Bader charge is not an oxidation state: in a salt it's usually smaller, and in an alloy it also counts how the atoms share the space.", "Our own script averages the atoms' charges, and gives any maximum of the density on a bond between two like atoms of a non-metal or metalloid to those atoms.", "The values leave out spin–orbit coupling.", "The remaining notes are on the crystal's structure and ground state.", "The gap of a halide in r²SCAN+rVV10 is typically 25 to 35% too narrow, by our tests."], "caution": "The crystal's structure or ground state is in some doubt; see the notes after the results.", "structure": {"cell": {"a": 5.504, "b": 5.347, "c": 5.943, "alpha": 94.33, "beta": 103.42, "gamma": 89.03}, "sites": [["Re", "2i", 0.2031, 0.0485, 0.0707], ["Cl", "2i", 0.1767, 0.2616, 0.3961], ["F", "2i", 0.21, 0.3329, 0.9123], ["F", "2i", 0.3003, 0.7571, 0.2171], ["F", "2i", 0.3461, 0.8868, 0.8284]], "relaxed_in": "r²SCAN+rVV10", "starting_structure": "a guess, made by putting other elements into another crystal's structure, and relaxing or resizing it with learned potentials"}, "values": {"mean_charges_e": {"Re": 2.13, "Cl": -0.32, "F": -0.61}, "charges_of_unlike_sites_e": {"F1": -0.58, "F2": -0.58, "F3": -0.65}, "mean_basin_volumes_Å3": {"Re": 12.1, "Cl": 28.5, "F": 14.5}}, "ground_state": {"method": "r²SCAN+rVV10", "program": "our DFT code", "energy_above_hull_meV_per_atom": 1, "magnetic_order": "none"}, "notes_on_the_results": {"notes": ["The remaining notes are on the crystal's structure and ground state.", "The crystal's relaxation moved far from the starting structure."]}, "run_times": {"this_property": ["Our DFT code, r²SCAN+rVV10 single point with Bader charges (10 atoms, 252 k-points): 12 s on 16 vCPUs (Intel Xeon)."]}}